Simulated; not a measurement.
{"formula": "NbAtCl3", "space_group": "Immm", "property": "effective masses", "method": {"name": "r²SCAN+rVV10 without spin–orbit coupling or phonons, as the bare bands' conductivity masses, averaged over each edge's carriers at 300 K", "program": "The DFT code and BoltzTraP2 26.3.1"}, "notes": ["A carrier's mass is the harmonic mean over directions.", "The distance to the next band is the least at one k-point, among the states within 0.1 eV of the edge.", "Spin–orbit coupling on its heavy atoms can change the masses markedly.", "Values are capped at 50 mₑ. A heavier mass is only rough, and the interpolation's noise can make it far too light.", "Coordinates of k are in the reciprocal axes of the conventional cell.", "The remaining notes are on the crystal's structure and ground state.", "Nearly all the compounds of At from which the hull is built are copies of like elements' compounds, so a missing competing phase is likelier than usual.", "Spin–orbit coupling, left out unless a result names it, is strong in At. In our r²SCAN tests it raised four astatides' formation energies by 0.2 eV per At atom, lowered KAtF₄'s by as much, and narrowed the astatides' gaps by up to 0.9 eV.", "The gap of a halide in r²SCAN+rVV10 is typically 25 to 35% too narrow, by our tests."], "caution": "Some of these results are doubtful; see the notes after them.", "structure": {"cell": {"a": 7.106, "b": 8.103, "c": 10.105}, "sites": [["Nb", "4e", 0.2242, 0, 0], ["At", "4i", 0, 0, 0.2324], ["Cl", "4j", 0.5, 0, 0.1623], ["Cl", "8n", 0.2418, 0.2864, 0]], "relaxed_in": "r²SCAN+rVV10", "starting_structure": "a guess, made by putting other elements into another crystal's structure, with its cell estimated from like compounds, by learned potentials and a fit to DFT's volumes"}, "values": {"electron_mass_mₑ": 3.2, "electron_masses_by_direction_mₑ": {"along c": 1.9, "along b": 4.2, "along a": 5.7}, "electron_density_of_states_mass_mₑ": 4.3, "effective_density_of_conduction_states_at_300_K_per_cm3": 2.2e+20, "conduction_bottom_at": "Γ", "distance_to_the_next_conduction_band_eV": 0.15, "hole_mass_mₑ": 7.5, "hole_masses_by_direction_mₑ": {"along a": 2.6, "along c": "over 50", "along b": "over 50"}, "hole_density_of_states_mass_mₑ": 13, "effective_density_of_valence_states_at_300_K_per_cm3": 1.2e+21, "valence_top_at": "near k = (0, 0.53, 0.02)", "distance_to_the_next_valence_band_eV": 0.34}, "ground_state": {"method": "r²SCAN+rVV10", "program": "dft", "energy_above_hull_meV_per_atom": 26, "magnetic_order": "none"}, "notes_on_the_results": {"notes": ["Holes, whose edge lies at a point near k = (0, 0.53, 0.02): 2.64 mₑ along a, 76 along c and 100 along b, with a harmonic mean of 7.47. Their density-of-states mass, with all bands and valleys, is 13.1 mₑ. At the edge's own wavevector, the next band lies 0.83 eV lower. Among the states within 0.1 eV of the edge, that vertical distance falls to about 0.34 eV.", "The remaining notes are on the crystal's structure and ground state.", "The crystal's relaxation began in space group C2/m with 10 atoms in the primitive cell, and ended within 0.03 Å of the higher symmetry of space group Immm."], "on_the_method": {"known_error": "We have no test on bands as narrow as its electrons' and holes', whose masses depend strongly on the functional, and whose real carriers often hop as small polarons."}}, "run_times": {"this_property": ["r²SCAN+rVV10 single point with band energies, 5 runs (10 atoms, 45 k-points): from 16 s (bands at 55 k-points) to 46 s (bands at 320 k-points) on 16 vCPUs (Intel Xeon), summing to 2.9 min.", "r²SCAN+rVV10 single point with band energies (10 atoms, 45 k-points, bands at 2 k-points): 27 s on 4 vCPUs (Intel Xeon).", "BoltzTraP2, band interpolation and Boltzmann transport (10 atoms, 5 bands, 571 irreducible k-points): 5 s on 4 vCPUs (AMD EPYC).", "Together these used 49 vCPU-minutes."]}}